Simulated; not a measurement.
{"reaction": "SiH2(CH3)2 + Br → SiH(CH3)2 + HBr", "what": "Abstraction in the gas: Br takes H from Si.", "about": "One reaction of two uncharged molecules in the gas. The first is a precursor for atomic layer or chemical vapour deposition, a fragment of one or the product of its earlier exchanges, and the other a co-reactant, etchant, by-product or radical that it may meet. Such reactions run where doses overlap, and are only analogues of those on a surface. The reaction was listed by rule, so the same pair may react faster in another way, and its molecules may never have been made. Each is taken as a monomer, though some, such as BH3 and many of Al's, dimerise. Formulas show which atoms are joined, and no multiple bonds.", "method": {"program": "PySCF 2.15.1, in Gaussian basis sets with density fitting. Elements beyond Kr have scalar-relativistic core potentials, and lighter ones no relativity.", "search": "The learned potential OrbMol-v2 searched each molecule's shapes, conformers and spins. It sought the path from random guesses with the bonds half made, and by drawing the free molecules together, and followed each saddle down on both sides. Isomers of one complex are taken to interconvert freely.", "structures": "The lowest few forms of each molecule and the lowest path's saddles were relaxed in ωB97X-D3(BJ), in def2-TZVP with def2-SVP on C and H. So were that path's intermediates, and the reactants' complex and the deepest one where the potential binds them by over 34 kJ/mol, in one whole spin. That functional also gave the harmonic vibrations (by finite differences), the dipoles, the Mayer bond orders and the Hirshfeld charges, whose free atoms are spherical, spin-restricted Hartree–Fock ones.", "energies": "Single points on those structures in def2-TZVPD, with no counterpoise correction. ωB97M-V is the main method, and each molecule has the spin that is lowest in it. Open shells are unrestricted, and so is a singlet saddle, pair's complex or molecule with a partly filled d shell, where ωB97X-D3(BJ) finds that lower. Those states were tested for stability only in that functional, from which the others start. The d⁰ molecules of Cr, Ru and Os were tested too, unless a doubt says otherwise, but are taken as open shells only where all four functionals prefer that by 8 kJ/mol or more, since exact exchange favours it. Other singlet molecules are restricted and untested. r²SCAN has no exact exchange, and usually puts barriers too low. Spin–orbit coupling is left out, but for the levels of free O, OH and halogen atoms, which are from separate first-order PBE0 runs in our DFT code.", "CCSD(T)": "On restricted Hartree–Fock orbitals with a frozen core, in def2-TZVPP, plus MP2's change on going to def2-QZVPP. It isn't extrapolated to a complete basis. Transition metals' outer s and p shells, and the d shells of Ga to Br and In to I, are correlated in these valence bases with no counterpoise correction, which overbinds their saddles and complexes (by up to 26 kJ/mol, or 39%, in a few tests in MP2).", "thermal_terms": "Ideal gases at 1 bar, of rigid rotors with unscaled harmonic vibrations, each in one conformer. The entropy of modes under about 100 cm⁻¹ is damped by Grimme's formula. All the methods share these terms.", "rates": "Transition-state theory from the free reactants over each saddle, with Eckart's tunnelling. That is in series with their meeting, as hard spheres 5 Å across, and with the products' parting, by detailed balance with such a meeting (or for a single product, with its falling apart at kT/h). They're forward rates, in the limit of high pressure, with any complex in a steady state. An error of 10 kJ/mol changes one eightfold at 300 °C. The shared entropies' error can be tenfold too, and isn't in the spread."}, "known_errors": ["Against measurements on small molecules, ωB97M-V missed three of our five marks. Its reaction enthalpies are off by 7 kJ/mol on average (8%) in 27 cases with no transition metal, which passed, and by 20 (24%) in 14 with one, which missed. Its 16 rates of abstraction are off threefold on average, which passed. Its 12 other rates are off twentyfold, and their changes between like cases by 106%, which missed. The worst are its only two of transition metals: Ti(NMe2)4 with NH3 is ten million times too slow, for no known reason, and Fe(CO)4 with H2, which changes spin, 20,000 times too fast. Its 20 activation energies are off by 7 kJ/mol (42%), which missed. In that order CCSD(T), which lacks that Ti case, is off by 6%, 16%, elevenfold, eightfold and 21%. Four more cases have no calculated rate. Nearly all the rates are of silanes and germanes, and none is of Mo, W, Ru, Rh or Ir, nor of an exchange between centres, a silylation, an addition to an oxo or a transfer of O.", "In 47 random cases with a rate, most of them small, a separate search from other random starts gave one over ten times higher in 1 (2%), by 300,000 times, and over ten times lower in 2.", "DFT refines only the potential's lowest saddle for a stage, unless that fails. "], "molecules": {"SiH2(CH3)2": {"spin": "singlet", "reacting_bonds": ["Si–H 1.49 Å, order 0.95"], "charges_e": ["Si +0.34"], "dipole_D": 0.83, "symmetry_number": 2}, "Br": {"spin": "doublet", "dipole_D": 0.0, "symmetry_number": 1}, "SiH(CH3)2": {"spin": "doublet", "dipole_D": 0.94, "symmetry_number": 1}, "HBr": {"spin": "singlet", "reacting_bonds": ["Br–H 1.42 Å, order 0.99"], "charges_e": ["Br -0.10"], "dipole_D": 0.95, "symmetry_number": 1}}, "reaction_enthalpy_at_298_K_kJ_mol": {"ωB97M-V": 37.3, "PW6B95-D3(BJ)": 24.5, "PBE0-D3(BJ)": 14.4, "r²SCAN-D4": 8.8, "CCSD(T)": 26.5, "range": "28.5 kJ/mol, 128% of their mean size", "signs": "agree"}, "of_which_zero_point_kJ_mol": -8.9, "reaction_entropy_at_298_K_J_mol_K": 34.2, "ωB97M-V_reaction_free_energy_at_1_bar_kJ_mol": {"100 °C": 24.6, "200 °C": 21.1, "300 °C": 17.7, "400 °C": 14.4}, "paths": [{"whole_spin": "doublet", "tries": 72, "path": "The lowest found. A lower one may exist.", "stages": [{"no_barrier": "On the potential the free products can fall together into the reactants' complex with no barrier. ωB97X-D3(BJ) single points at 19 places on that approach, from +1 to -55 kJ/mol over those molecules in their lowest spins, show none over 4 kJ/mol, though one between two of them wouldn't show, and that functional and basis tend to bind more than ωB97M-V does."}]}], "rates": {"no_saddle": "The methods enter only by the reaction's free energy, so their agreement says nothing of the rate's error.", "°C": [100, 200, 300, 400], "log10_rate_constant_cm3_per_molecule_and_s": {"ωB97M-V": [-12.9, -11.7, -11.0, -10.4], "PW6B95-D3(BJ)": [-11.1, -10.3, -9.9, -9.7], "PBE0-D3(BJ)": [-9.8, -9.6, -9.5, -9.4], "r²SCAN-D4": [-9.5, -9.4, -9.4, -9.3], "CCSD(T)": [-11.3, -10.5, -10.0, -9.8], "range": [3.4, 2.3, 1.6, 1.1]}, "ωB97M-V_log10_chance_per_collision": [-3.4, -2.3, -1.6, -1.1], "ωB97M-V_limited_at_300_°C_by": "the products' parting, so this is only a ceiling, and the need to line up can make the real rate far lower"}, "run_times": ["search over shapes, conformers and spins, with the learned potential OrbMol-v2, 3 runs (2 to 11 atoms): 14 to 18 s each on 4 vCPUs (AMD EPYC, Intel Xeon).", "ωB97X-D3(BJ) relaxations and vibrations, and single points in four functionals, in PySCF, 4 runs (1 to 11 atoms): 7 to 202 s each on 4 vCPUs (AMD EPYC).", "search for a reaction's path, with the learned potential OrbMol-v2 (12 atoms): 162 s on 16 vCPUs (Intel Xeon).", "ωB97X-D3(BJ) single points along a path, in PySCF (12 atoms): 305 s on 8 vCPUs (AMD EPYC).", "CCSD(T) in a triple-zeta basis, and MP2 in that and a quadruple-zeta one, in PySCF, 2 runs (10 to 11 atoms): 155 to 595 s each on 8 vCPUs (AMD EPYC, Intel Xeon).", "CCSD(T) in a triple-zeta basis, and MP2 in that and a quadruple-zeta one, in PySCF, 2 runs (1 to 2 atoms): 5 to 6 s each on 4 vCPUs (AMD EPYC)."]}